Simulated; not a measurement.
{"film": "amorphous In–Ga oxide (In:Ga = 3:1)", "defect": "an oxygen vacancy", "series": "Oxygen vacancies in amorphous In–Ga oxide (In:Ga = 3:1), from site to site", "method": "Plane-wave PAW DFT in our DFT code, at the one k-point (¼, ¼, ¼) and at the film's own fixed lattice. r²SCAN found the structures, with the middle of a smooth cutoff at 330 eV in the searches and then at 540 eV. HSE06, DD-PBE0 and HISS are single points at those structures, at 510 eV. DD-PBE0 has 1/ε∞ = 0.255 of exact exchange, by the film's calculated ε∞, and HISS is a double range-separated hybrid. An even number of electrons was relaxed without spin, and then tested for a lower magnetic state in r²SCAN, but in the hybrids only at saddles with a narrow gap. \"HSE06, relaxed\" is no single point, but has each structure converged again in HSE06. At each charge DFT relaxed starting structures about the site, and for a full shell that stayed there a learned potential proposed more. The lowest form at the site was taken, which needn't be the lowest in the cell. Where hops were searched, it then settled, step by step, into any lower minimum that it reaches with its electrons kept, either over less than 0.2 eV or, if that minimum is no hop away, by a way no higher than its lowest hop. Values are for the settled form unless they say otherwise. A vacancy lies at that O site of the perfect film which is left over when all O are matched to those by the least movement, so it can move while trapped electrons stay on some of the same metals. An ionised one often settles at another site, and its main level then includes that move. Annealing, which wasn't done, would let an ionised one find lower sites and the glass close up further about it, and so raise its levels. A hop moves an O or H by over 1.5 Å to another site, or changes what an H is bonded to. It keeps any trapped electrons at every minimum and saddle on its way, and in r²SCAN has a barrier back of at least 0.15 eV. Its barrier is r²SCAN's highest saddle over the start, with no zero-point energy or correction for images. Where it has several, those within 0.1 eV of that one were tested too, and some lower ones, as where its prefactor is large. Its rate adds the waiting time over any of them that lengthens the wait by a quarter or more in some method. An untested one may still be the slowest. A rate is along that one way, and counts no time in any minimum but the start. A hop's end may fall further. A single hop may be undone, so these aren't the activation energies of diffusion. Climbing-image nudged elastic bands (NEBs) ran towards the likeliest neighbouring minima. A saddle was sought at each hump, and any that converged was relaxed down both sides, until saddles, or NEBs with no hump, joined the two ends, or a few rounds had run. The lowest hops found are given, with each sort of end in turn. Rates are from harmonic transition-state theory with quantum modes and no thermal expansion, times Skodje and Truhlar's tunnelling factor for a parabolic barrier. A prefactor is one saddle's rate divided by exp(−barrier/kT), so it includes the zero-point energy, which the barrier leaves out. Every method's rate has r²SCAN's prefactor, in which any other mode within 15 cm⁻¹ of zero counts as 15. The modes are the whole cell's, at the lower cutoff. Structures and charges are r²SCAN's. In, Ga and Zn count as bonded to O within 2.65, 2.35 and 2.5 Å, and to H within 2.45, 2.2 and 2.25. A bond to O is broken or made if it passes that by 0.15 Å on both sides. Coordinates are in Å from the O, the vacant site, the H or the middle of two H.", "film's_making": "The film is modelled by 8 cubic, periodic and stoichiometric cells of 180 atoms, with no surface and no hydrogen of their own. A learned potential cooled each from a melt, at 10 K/ps from 1,900 to 700 K, at no pressure. r²SCAN relaxed the cells to zero pressure, though a cube keeps a shear stress of about 1 GPa, and aged them: it put a vacancy (neutral, and +2) or a proton at each O, or a hydride beside each metal atom, relaxed, undid that and relaxed again, and kept any form that was over 0.04 eV lower with no O–O or metal–metal bond. A wider search can still find lower ones. A sputtered or ALD film isn't made so, and its structure may differ.", "known_errors": "At 34 sites r²SCAN's search was repeated with twice the effort and another seed. Of their 50 lowest barriers, 37 stayed within 0.05 eV. The rest moved by a median of 24%, and three several-fold, mostly as the defect began in another form. At the full cutoff and with opposite finite differences, 12 hops' r²SCAN prefactors moved by 0.08 of a decade (root mean square; 20%), but the harmonic approximation itself wasn't tested. Converged again in cells eight times as large, in r²SCAN at the lower cutoff, 61 barriers moved by 0.10 eV (root mean square; 12% of their mean), and most where the defect rearranges the film widely. Nine more had saddles whose filled level lay over r²SCAN's conduction edge or within 0.3 eV of it, and at least four of those ionised. Even with their electrons kept at the defect, the nine fell by 25% on average (17% in HSE06 at those structures), and two by over 75%. At the same structures, 31 r²SCAN barriers differed in VASP by 0.05 eV (root mean square; 6%). Against the RPA at the same structures, 36 barriers of defects with H were on average 12% lower in r²SCAN, and 7 to 8% in HSE06 and DD-PBE0, while HISS's scattered by 12%. For 24 of bare vacancies, the root mean square difference was 5% in HSE06 and DD-PBE0, 10% in r²SCAN and 14% in HISS. ", "lab_check": "We found no measured barrier or rate that is known to be this defect's, so these values are unchecked. Models of films' anneals and transistors' drift that were built on like calculations have missed their tests against measurements.", "cell": {"atoms": "In54 Ga18 O108", "side_Å": 13.36, "film's_density_g/cm³": 6.51}, "site": "cell 2, site 136 (In3Ga), an O that was chosen at random, apart from its cell's others", "charges": [{"charge": "+2", "start": {"vacant_O_site_in_the_perfect_film": {"its_metals_(and_how_many_O_each_has)": "Ga at 1.86 Å (4 O), In at 2.17 Å (5 O), In at 2.21 Å (6 O), In at 2.27 Å (6 O)", "Bader_charge_e": -1.31, "electron's_potential_energy_over_the_mean_at_O_eV": -0.63}}, "search": "20 relaxations at neighbouring places, 64 NEBs and 57 saddles", "hops": [{"hop": "the vacancy moves", "saddles_on_the_way": 2, "at_the_highest": "a rearrangement on the way", "film's_change": {"furthest_move": "O by 1.58 Å", "move_over_0.5_Å": "12 O, 5 In and 2 Ga", "bonds_broken": "8 In–O and 2 Ga–O", "bonds_made": "9 In–O and 1 Ga–O"}, "saddle": {"its_unstable_mode_moves_most": "O", "moving_O's_metals": "Ga at 1.91 Å (5 O), In at 2.06 Å (5 O), In at 2.10 Å (5 O)", "atoms_within_3.5_Å_of_the_moving_O_xyz": "O 0.00 0.00 0.00; Ga 0.98 0.16 -1.63; In -1.16 1.69 -0.18; In 0.58 -1.87 0.77; O 2.06 -1.28 -1.10; O -0.49 1.41 -2.25; O 2.11 1.62 -1.26; O -0.33 -2.84 -0.77; O -0.93 -1.72 2.28; O -1.04 2.37 1.78; In 2.16 0.67 2.19; O 2.23 -1.38 1.76; O 0.35 -0.99 -3.17; O -3.15 1.29 -0.43; O 0.43 0.63 3.41", "imaginary_wavenumber_cm⁻¹": 61}, "end": {"metals_about_the_emptied_site": "In4"}, "end_over_the_start_eV": {"r²SCAN": -1.03, "HSE06": -0.84, "DD-PBE0": -0.83, "HISS": -0.62, "HSE06, relaxed": -0.78}, "barrier_eV": {"r²SCAN": 0.23, "HSE06": 0.26, "DD-PBE0": 0.26, "HISS": 0.34, "HSE06, relaxed": 0.25}, "barrier's_range_across_methods": {"eV": 0.12, "percent_of_their_mean": 43}, "zero-point_change_eV": -0.02, "rates": {"100 °C": {"prefactor_THz": 9.1, "log10_of_the_rate_per_second": {"r²SCAN": 9.9, "HSE06": 9.5, "DD-PBE0": 9.4, "HISS": 8.3, "HSE06, relaxed": 9.6}, "range_in_decades": 1.6}, "250 °C": {"prefactor_THz": 8.6, "log10_of_the_rate_per_second": {"r²SCAN": 10.8, "HSE06": 10.4, "DD-PBE0": 10.4, "HISS": 9.6, "HSE06, relaxed": 10.6}, "range_in_decades": 1.1}, "400 °C": {"prefactor_THz": 8.4, "log10_of_the_rate_per_second": {"r²SCAN": 11.2, "HSE06": 11.0, "DD-PBE0": 10.9, "HISS": 10.4, "HSE06, relaxed": 11.1}, "range_in_decades": 0.9}}}, {"hop": "the vacancy moves", "saddles_on_the_way": 3, "at_the_highest": "a rearrangement on the way", "film's_change": {"furthest_move": "O by 2.79 Å", "move_over_0.5_Å": "16 O, 6 In and 3 Ga", "bonds_broken": "14 In–O and 4 Ga–O", "bonds_made": "14 In–O and 2 Ga–O"}, "saddle": {"its_unstable_mode_moves_most": "O", "moving_O's_metals": "Ga at 1.79 Å (5 O), In at 2.04 Å (5 O), In at 2.09 Å (6 O)", "atoms_within_3.5_Å_of_the_moving_O_xyz": "O 0.00 0.00 0.00; Ga -1.05 1.39 -0.44; In 1.77 -0.62 0.81; In -1.01 -1.77 -0.45; O -2.09 -0.08 -1.48; O 0.69 -2.52 0.64; O 2.39 1.36 0.14; O -0.39 2.63 0.99; O 2.67 -1.10 -1.27; O -0.18 -2.04 -2.43; In 1.38 -0.64 -2.81; O -2.30 -1.86 1.28; O -0.38 2.90 -1.66; O 0.18 -0.45 3.37; O -0.04 0.76 -3.37", "imaginary_wavenumber_cm⁻¹": 55}, "end": {"metals_about_the_emptied_site": "In4"}, "end_over_the_start_eV": {"r²SCAN": -1.13, "HSE06": -1.17, "DD-PBE0": -1.16, "HISS": -1.16, "HSE06, relaxed": -1.13}, "barrier_eV": {"r²SCAN": 0.49, "HSE06": 0.67, "DD-PBE0": 0.68, "HISS": 0.95, "HSE06, relaxed": 0.71}, "barrier's_range_across_methods": {"eV": 0.46, "percent_of_their_mean": 66}, "zero-point_change_eV": -0.05, "other_saddles_that_slow_it": [{"over_r²SCAN's_highest_eV": {"r²SCAN": -0.07, "HSE06": 0.06, "DD-PBE0": 0.07, "HISS": 0.19}, "imaginary_wavenumber_cm⁻¹": 126, "zero-point_change_eV": -0.1, "prefactor_THz": {"100 °C": 670.0, "250 °C": 430.0, "400 °C": 350.0}}], "rates": {"100 °C": {"prefactor_THz": 26.0, "log10_of_the_rate_per_second": {"r²SCAN": 6.8, "HSE06": 4.3, "DD-PBE0": 4.1, "HISS": -0.6, "HSE06, relaxed": 3.7}, "range_in_decades": 7.4}, "250 °C": {"prefactor_THz": 20.0, "log10_of_the_rate_per_second": {"r²SCAN": 8.6, "HSE06": 6.8, "DD-PBE0": 6.7, "HISS": 3.6, "HSE06, relaxed": 6.4}, "range_in_decades": 5.0}, "400 °C": {"prefactor_THz": 18.0, "log10_of_the_rate_per_second": {"r²SCAN": 9.6, "HSE06": 8.2, "DD-PBE0": 8.1, "HISS": 5.8, "HSE06, relaxed": 7.9}, "range_in_decades": 3.8}}, "notes": ["Its rates count the other saddle given too, while the barrier and the prefactor beside them are those of r²SCAN's highest alone. A height over it is from single points at both saddles, as the search left them, with spin tested only at a narrow gap. Relaxed HSE06 takes HSE06's."]}, {"hop": "the vacancy moves", "saddles_on_the_way": 5, "film's_change": {"furthest_move": "O by 2.91 Å", "move_over_0.5_Å": "16 O, 3 Ga and 11 In", "bonds_broken": "11 In–O and 7 Ga–O", "bonds_made": "17 In–O and 2 Ga–O"}, "saddle": {"its_unstable_mode_moves_most": "O", "moving_O's_metals": "In at 2.00 Å (6 O), In at 2.03 Å (5 O)", "atoms_within_3.5_Å_of_the_moving_O_xyz": "O 0.00 0.00 0.00; In -1.37 0.69 -1.29; In 1.88 0.35 0.68; Ga -1.19 0.42 2.08; O 0.66 0.17 2.51; O -2.61 0.33 0.93; O -0.87 -2.35 1.33; In 0.76 -2.78 0.12; O -2.22 -1.34 -1.63; O 2.18 1.24 -1.86; O 2.56 -1.81 0.19; O 1.37 2.59 1.29; O -0.22 0.66 -3.22; O -0.49 3.09 -1.22; In -2.96 -1.71 0.42", "imaginary_wavenumber_cm⁻¹": 151}, "end": {"metals_about_the_emptied_site": "InGa2"}, "end_over_the_start_eV": {"r²SCAN": -0.86, "HSE06": -0.58, "DD-PBE0": -0.57, "HISS": -0.32, "HSE06, relaxed": -0.57}, "barrier_eV": {"r²SCAN": 0.56, "HSE06": 0.92, "DD-PBE0": 0.94, "HISS": 1.38, "HSE06, relaxed": 0.94}, "barrier's_range_across_methods": {"eV": 0.82, "percent_of_their_mean": 87}, "zero-point_change_eV": -0.12, "other_saddles_that_slow_it": [{"over_r²SCAN's_highest_eV": {"r²SCAN": -0.07, "HSE06": -0.26, "DD-PBE0": -0.26, "HISS": -0.44}, "imaginary_wavenumber_cm⁻¹": 55, "zero-point_change_eV": -0.05, "prefactor_THz": {"100 °C": 26.0, "250 °C": 20.0, "400 °C": 18.0}}, {"over_r²SCAN's_highest_eV": {"r²SCAN": -0.12, "HSE06": -0.02, "DD-PBE0": -0.02, "HISS": 0.14}, "imaginary_wavenumber_cm⁻¹": 72, "zero-point_change_eV": -0.17, "prefactor_THz": {"100 °C": 42000.0, "250 °C": 20000.0, "400 °C": 15000.0}}, {"over_r²SCAN's_highest_eV": {"r²SCAN": -0.12, "HSE06": -0.05, "DD-PBE0": -0.04, "HISS": 0.07}, "imaginary_wavenumber_cm⁻¹": 102, "zero-point_change_eV": -0.16, "prefactor_THz": {"100 °C": 18000.0, "250 °C": 9200.0, "400 °C": 6800.0}}, {"over_r²SCAN's_highest_eV": {"r²SCAN": -0.3, "HSE06": -0.57, "DD-PBE0": -0.58, "HISS": -0.87}, "imaginary_wavenumber_cm⁻¹": 94, "zero-point_change_eV": -0.04, "prefactor_THz": {"100 °C": 17.0, "250 °C": 14.0, "400 °C": 13.0}}], "rates": {"100 °C": {"prefactor_THz": 3300.0, "log10_of_the_rate_per_second": {"r²SCAN": 6.8, "HSE06": 3.0, "DD-PBE0": 2.8, "HISS": -4.1, "HSE06, relaxed": 2.8}, "range_in_decades": 10.8}, "250 °C": {"prefactor_THz": 2000.0, "log10_of_the_rate_per_second": {"r²SCAN": 8.6, "HSE06": 6.3, "DD-PBE0": 6.1, "HISS": 1.4, "HSE06, relaxed": 6.1}, "range_in_decades": 7.2}, "400 °C": {"prefactor_THz": 1600.0, "log10_of_the_rate_per_second": {"r²SCAN": 9.6, "HSE06": 8.0, "DD-PBE0": 7.8, "HISS": 4.4, "HSE06, relaxed": 7.8}, "range_in_decades": 5.2}}, "notes": ["Its prefactor is unusually large, as the modes are much softer at the saddle. The harmonic rate may be too high.", "Its rates count the other saddles given too, while the barrier and the prefactor beside them are those of r²SCAN's highest alone. A height over it is from single points at both saddles, as the search left them, with spin tested only at a narrow gap. Relaxed HSE06 takes HSE06's."]}]}, {"charge": "0", "start": {"vacant_O_site_in_the_perfect_film": {"its_metals_(and_how_many_O_each_has)": "Ga at 1.86 Å (4 O), In at 2.17 Å (5 O), In at 2.21 Å (6 O), In at 2.27 Å (6 O)", "Bader_charge_e": -1.31, "electron's_potential_energy_over_the_mean_at_O_eV": -0.63}, "trapped_electrons": {"of_the_highest_filled_level": "Ga with 3 O has 21% (and gains 0.72 e), In with 4 O has 11% (and gains 0.39 e)", "closest_of_those_metals": "Ga–In at 2.79 Å, against 3.35 in the perfect film"}}, "search": "13 relaxations at neighbouring places, 14 NEBs and 16 saddles", "ionising": "It can give electrons to the conduction band. In r²SCAN the lowest such way found has its top 0.51 eV over the start. That is only an upper bound, and has no rate, since the band lies well over its true edge at this k-point. That way is lower than any hop that was found at this charge, so in r²SCAN it would probably ionise first.", "hops": [{"hop": "the vacancy moves", "saddles_on_the_way": 1, "film's_change": {"furthest_move": "O by 3.51 Å", "move_over_0.5_Å": "1 O and 1 Ga", "bonds_broken": "2 In–O and 1 Ga–O", "bonds_made": "2 In–O and 2 Ga–O"}, "saddle": {"its_unstable_mode_moves_most": "O", "moving_O's_metals": "Ga at 2.00 Å (4 O), In at 2.06 Å (5 O), In at 2.23 Å (6 O)", "atoms_within_3.5_Å_of_the_moving_O_xyz": "O 0.00 0.00 0.00; Ga 0.82 -1.43 -1.13; In -1.91 -0.44 0.63; In 0.27 1.13 -1.90; O -0.47 -0.85 -2.36; O 2.24 -0.22 -1.36; O -1.46 0.80 2.33; In 1.61 -1.25 2.48; O 1.42 0.81 2.85; O 1.53 2.71 -1.37; In -0.24 -3.29 1.01; O -2.25 -2.62 0.11", "imaginary_wavenumber_cm⁻¹": 140}, "end": {"trapped_electrons": {"of_the_highest_filled_level": "In with 5 O has 15% (and gains 0.47 e), In with 5 O has 14% (and gains 0.46 e), In with 5 O has 6% (and gains 0.16 e)", "closest_of_those_metals": "In–In at 3.15 Å, against 3.33 in the perfect film"}, "metals_about_the_emptied_site": "In3Ga"}, "end_over_the_start_eV": {"r²SCAN": 0.16, "HSE06": 0.17, "DD-PBE0": 0.19, "HISS": 0.25, "HSE06, relaxed": 0.14}, "barrier_eV": {"r²SCAN": 2.59, "HSE06": 2.73, "DD-PBE0": 2.81, "HISS": 3.12, "HSE06, relaxed": 2.76}, "barrier's_range_across_methods": {"eV": 0.54, "percent_of_their_mean": 19}, "zero-point_change_eV": -0.02, "rates": {"100 °C": {"prefactor_THz": 31.0, "log10_of_the_rate_per_second": {"DD-PBE0": -24.4, "HISS": -28.7}, "range_in_decades": 4.2}, "250 °C": {"prefactor_THz": 32.0, "log10_of_the_rate_per_second": {"DD-PBE0": -13.5, "HISS": -16.6}, "range_in_decades": 3.0}, "400 °C": {"prefactor_THz": 33.0, "log10_of_the_rate_per_second": {"DD-PBE0": -7.5, "HISS": -9.8}, "range_in_decades": 2.4}}, "notes": ["At the saddle, in r²SCAN, HSE06 and relaxed HSE06, the highest filled level lies over the conduction edge or within 0.3 eV of it, so in a larger cell the band may take its electrons.", "At the end, in r²SCAN, the highest filled level lies over the conduction edge or within 0.3 eV of it, so in a larger cell the band may take its electrons."]}]}], "note_on_the_runs": "A run of rough relaxations has up to four, with the time of all and the steps of the longest.", "run_times": ["rough r²SCAN relaxations of a search, in our DFT code, 10 runs (179 atoms): 69 to 650 s each on 8 vCPUs (AMD EPYC, Intel Xeon).", "rough r²SCAN bands, with their saddles and descents, in our DFT code, 78 runs (179 atoms): 107 to 1,833 s each on 8 vCPUs (AMD EPYC, Intel Xeon).", "r²SCAN saddle search and single point, in our DFT code, 5 runs (179 atoms): 252 to 701 s each on 8 vCPUs (AMD EPYC, Intel Xeon).", "single points in HSE06, DD-PBE0, HISS, with the search for lower states, in our DFT code, 8 runs (179 atoms): 42 to 116 s each on one H100.", "HSE06 saddle search and single point, in our DFT code, 4 runs (179 atoms): 37 to 79 s each on one H100.", "r²SCAN relaxation and single point, in our DFT code, 4 runs (179 atoms): 194 to 353 s each on 8 vCPUs (AMD EPYC, Intel Xeon).", "HSE06 relaxation and single point, in our DFT code, 4 runs (179 atoms): 23 to 28 s each on one H100.", "the whole cell's rough r²SCAN force constants, by finite differences, in our DFT code, 10 runs (179 atoms): 197 to 263 s each on one H100.", "single points in r²SCAN, HSE06, DD-PBE0, HISS, with the search for lower states, in our DFT code, 6 runs (179 atoms): 41 to 92 s each on one H100."]}